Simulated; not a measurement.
{"formula": "PmGdV2O8", "space_group": "I-4m2", "property": "effective masses", "method": {"name": "r²SCAN without spin–orbit coupling or phonons, as the bare bands' conductivity masses, averaged over each edge's carriers at 300 K", "program": "Our DFT code and BoltzTraP2 26.3.1", "known_error": "We have no test on magnets or on bands as narrow as its holes', whose masses depend strongly on the functional, and whose real carriers often hop as small polarons."}, "notes": ["A carrier's mass is the harmonic mean over directions.", "The distance to the next band is the least at one k-point, among the states within 0.1 eV of the edge.", "A density-of-states mass is that of one band with both spins which would hold as many carriers.", "Spin–orbit coupling on its heavy atoms can change the masses markedly.", "Real 4f levels, which are left out, can lie within the gap, and then take the place of a band edge.", "The moments are held in their order, which a real crystal may have lost at 300 K. Another order, even of nearly the same energy, can halve or double a heavy mass.", "The remaining notes are on the crystal's structure and ground state.", "Pm is calculated as trivalent, with its 4f electrons held in the core, so their moment and levels are left out. Its PAW file is pslibrary's, regenerated with an added f projector that was set by agreement with VASP.", "The gap in r²SCAN is usually too narrow, but the 4f levels that are left out, above all Pr's and Tb's, can really lie inside a wide gap, and make the real one narrower still.", "r²SCAN can choose the wrong magnetic order, or give one to a crystal that really has none."], "caution": "The crystal's structure or ground state is in some doubt; see the notes after the results.", "structure": {"cell": {"a": 7.265, "c": 6.37}, "sites": [["Pm", "2a", 0, 0, 0], ["Gd", "2c", 0, 0.5, 0.25], ["V", "2b", 0, 0, 0.5], ["V", "2d", 0, 0.5, 0.75], ["O", "8i", 0.1825, 0, 0.6695], ["O", "8i", 0.3201, 0, 0.0777]], "relaxed_in": "r²SCAN", "starting_structure": "a guess, made by putting other elements into another crystal's structure, and relaxing or resizing it with learned potentials"}, "values": {"electron_mass_mₑ": 1.2, "electron_masses_by_direction_mₑ": {"in the ab plane": 1.3, "along c": 0.96}, "electron_density_of_states_mass_mₑ": 0.76, "effective_density_of_conduction_states_at_300_K_per_cm3": 1.7e+19, "conduction_bottom_at": "Γ", "distance_to_the_next_conduction_band_of_its_spin_eV": 0.68, "distance_to_the_conduction_bottom_of_the_other_spin_eV": 0.06, "hole_mass_mₑ": 4.5, "hole_masses_by_direction_mₑ": {"in the ab plane": 3.8, "along c": 7.7}, "hole_density_of_states_mass_mₑ": 6.9, "effective_density_of_valence_states_at_300_K_per_cm3": 4.6e+20, "valence_top_at": "Γ", "distance_to_the_next_valence_band_of_its_spin_eV": 0.0, "distance_to_the_valence_top_of_the_other_spin_eV": 0.01}, "ground_state": {"method": "r²SCAN", "program": "our DFT code", "energy_above_hull_meV_per_atom": 1, "magnetic_order_without_the_4f_moments_of_Pm": "ferromagnetic", "kind_of_order_is_decided_in_this_method": false}, "notes_on_the_results": {"notes": ["The remaining notes are on the crystal's structure and ground state.", "The magnetic order is undecided, since the lowest states are too close to rank with confidence."]}, "run_times": {"this_property": ["Our DFT code, r²SCAN single point with band energies, 6 runs (12 atoms, 256 k-points, spin-polarised): from 17 s (bands at 40 k-points) to 60 s (bands at 320 k-points) on 16 vCPUs, summing to 3.4 min.", "BoltzTraP2, band interpolation and Boltzmann transport (12 atoms, 14 bands, 534 irreducible k-points): 32 s on 4 vCPUs (Intel Xeon).", "Together these used 56 vCPU-minutes."]}}